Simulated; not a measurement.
{"formula": "MgRu3B4", "space_group": "Cmcm", "property": "Bader charges", "method": {"name": "r²SCAN, with Bader's analysis of the density", "program": "our DFT code", "known_error": "In our tests on over 100 crystals, our DFT code's and VASP's mean charges of an element differed by 0.01 e in the median, and by about 0.3 e at most, in perchlorates, where our DFT code's match a calculation with all the electrons."}, "notes": ["Sites are numbered by element in the order of the structure's list, and are given only where an element's atoms differ by 0.05 e or more.", "A Bader charge is not an oxidation state: in a salt it's usually smaller, and in an alloy it also counts how the atoms share the space.", "Our own script averages the atoms' charges, and gives any maximum of the density on a bond between two like atoms of a non-metal or metalloid to those atoms.", "Electrons between the atoms, as in an electride, count as an atom's unless the density has a maximum there."], "structure": {"cell": {"a": 2.893, "b": 11.776, "c": 9.685}, "sites": [["Mg", "4a", 0, 0, 0], ["Ru", "4c", 0, 0.4801, 0.25], ["Ru", "8f", 0, 0.3032, 0.6069], ["B", "4c", 0, 0.1226, 0.25], ["B", "4c", 0, 0.843, 0.25], ["B", "8f", 0, 0.3369, 0.1118]], "relaxed_in": "r²SCAN", "starting_structure": "a guess, made by putting other elements into another crystal's structure, and relaxing or resizing it with learned potentials"}, "values": {"mean_charges_e": {"Mg": 1.65, "Ru": -0.3, "B": -0.19}, "charges_of_unlike_sites_e": {"Ru1": -0.51, "Ru2": -0.19, "B1": -0.31, "B2": -0.01, "B3": -0.22}, "mean_basin_volumes_Å3": {"Mg": 5.2, "Ru": 15.2, "B": 7.9}}, "ground_state": {"method": "r²SCAN", "program": "our DFT code", "energy_above_hull_meV_per_atom": 17, "magnetic_order": "none"}, "run_times": {"this_property": ["Our DFT code, r²SCAN single point with Bader charges (16 atoms, 640 k-points): 18 s on 16 vCPUs (AMD EPYC)."]}}